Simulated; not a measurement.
{"formula": "Ba2Pt9Al16", "space_group": "Immm", "property": "electric field gradients and quadrupole couplings", "method": {"name": "r²SCAN", "program": "dft", "known_error": "In our tests on 74 crystals, 83 quadrupole couplings of various elements lay typically 10% from the measured ones, and within 25% four times in five, though small ones can be far off."}, "notes": ["Spin–orbit coupling is left out, which can move the gradients at and beside Pt. In our tests it moved some heavy elements' by next to nothing, and Bi's in Bi₂Se₃ by over half."], "caution": "Some of these results are doubtful; see the notes after them.", "structure": {"cell": {"a": 4.183, "b": 12.17, "c": 18.536}, "sites": [["Ba", "4i", 0, 0, 0.2281], ["Pt", "2a", 0, 0, 0], ["Pt", "4h", 0, 0.2467, 0.5], ["Pt", "4j", 0.5, 0, 0.3822], ["Pt", "8l", 0, 0.3065, 0.343], ["Al", "4g", 0, 0.385, 0], ["Al", "4j", 0.5, 0, 0.0832], ["Al", "8l", 0, 0.1165, 0.3942], ["Al", "8l", 0, 0.1716, 0.0773], ["Al", "8l", 0, 0.3021, 0.2043]], "relaxed_in": "r²SCAN", "starting_structure": "a guess, made by putting other elements into another crystal's structure, and relaxing or resizing it with learned potentials"}, "values": {"sites": null}, "ground_state": {"method": "r²SCAN", "program": "dft", "energy_above_hull_meV_per_atom": 8, "magnetic_order": "none"}, "notes_on_the_results": {"notes": ["The gradients are for atoms at rest. Vzz is the tensor's principal value of largest size, in 10²¹ V/m², and η its asymmetry. A site's number counts its element's sites in the structure's order. None is given as a value, since a gradient at Pt didn't settle.", "At Pt1, Vzz = −20.3 along c and η = 0.85.", "At Pt2, Vzz = +21.7 along b and η = 0.45.", "The gradient at Pt3 didn't settle, since its Vzz of about +0.83 changes by 0.44 on a coarser mesh of k-points.", "At Pt4, Vzz = +3.88 at 22° to its shortest bond (to Al) and η = 0.59. A coarser mesh of k-points changes it by 14%.", "By Löwdin's projections, Pt1's d orbitals hold 9.07 electrons, and dxy + dx²−y² − (dxz + dyz)/2 − dz² is +0.02, with z along the axis of Vzz; Pt2's d orbitals hold 9.04 electrons, and dxy + dx²−y² − (dxz + dyz)/2 − dz² is −0.03, with z along the axis of Vzz; Pt4's d orbitals hold 9.03 electrons, and dxy + dx²−y² − (dxz + dyz)/2 − dz² is −0.03, with z along the axis of Vzz. These counts move charge from anions to cations, so they compare only between sites with like neighbours, and to about 0.03 electron. A positive imbalance makes Vzz more positive, but uneven p orbitals, which aren't counted, often outweigh it.", "Vzz at other sites: Ba −6.95, Al1 −1.60, Al2 +1.15, Al3 +2.00, Al4 +2.52, Al5 −1.01 (with η = 0.98, so of unsure sign).", "At another element's site that isn't called unsure, a coarser mesh of k-points may change the gradient by up to a quarter, or by 0.04 × 10²¹ V/m² where it is small."]}, "run_times": {"this_property": ["r²SCAN single point with electric field gradients, 2 runs (27 atoms, 800 eV cutoff): 42 s (144 k-points) and 65 s (216 k-points) on 16 vCPUs (AMD EPYC).", "r²SCAN single point (27 atoms, 192 k-points): 24 s on 16 vCPUs (AMD EPYC).", "Together these used 35 vCPU-minutes."]}}